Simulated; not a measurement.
{"property": "nucleation of a metal on a surface: a small cluster, flat against heaped", "metal": "Nb", "atoms": 6, "substrate": "monolayer WS₂", "series": ["Nb clusters on monolayer WS₂, by the number of atoms", "Clusters of 6 atoms on monolayer WS₂, by the metal", "Clusters of 6 Nb atoms, by the substrate"], "slab": "It's one free-standing layer. Its cell has 48 atoms.", "method": "Plane-wave PAW DFT in our DFT code, with a dipole correction, a 2×2 k-mesh and 0.03 eV of Gaussian smearing, from which the energies are extrapolated to none. r²SCAN+rVV10 (cutoff 450 eV) chose the structures. PBEsol (420 eV) and rev-vdW-DF2 (420 eV) relaxed those again wherever they give a value, with no wider search. Each of these has its own lattice constant. HSE06+D3(BJ) (420 eV) gives single points on r²SCAN+rVV10's structures. In our DFT code each final energy had a search for lower electronic states with collinear spins, which doesn't try every magnetic order. There is no spin–orbit, zero-point or thermal term, and no vibrations were calculated. The free atom is in each method's lowest state, which needn't be the real atom's.", "search": "The learned potentials PET-MAD-S v1.6.0 and PET-OMat-S v1.0.0 (with D3) and a third one relaxed 490 random, grown and altered starts, and any that split or came within 4.3 Å of its periodic image was dropped. r²SCAN+rVV10 at 450 eV on a 1×1 k-mesh shifted off Γ began to relax 23 of their low structures, and went on with 6, of which 2 had the full settings. A potential also chose some of the relaxations' steps, but every structure here ends on DFT's own forces (at most 0.06 eV/Å, or 0.08 in the other relaxed methods).", "definitions": "A cluster is heaped if an atom sits on top of others, or stands over 1.2 Å above one and clearly further from the slab, so an upright one counts. Any other is called flat, and can be tilted, puckered or even three-dimensional. Either may be a saddle. One under which a bond of the slab has parted counts apart, as reacted. Reactions, alloying and defects weren't searched for. But for their difference, the energies are of the lower of flat and heaped, and a positive binding is a gain.", "known_errors": "This method missed our own marks against measurements. In r²SCAN+rVV10, dimers' binding on metals had a median error of 47% (0.09 eV; always guessing the measured median gives 34%), too strong in 6 of 14, with the right sign in 10 of 11 changes over 0.1 eV. Lone atoms' binding, nearly all on metals, had a median error of 26% (0.53 eV; always guessing the measured median gives 15%), too strong in 21 of 26, with the right sign in 48 of 62 changes over 0.1 eV. Whether the flat cluster of six is the lower gave the observed wetting in 50 of 59 pairs, and wrongly said 'wets' in 9 and 'does not wet' in 0, while guessing that metals alone are wetted gets 50. No nitride, silica or passivated face was among these. A search of twice the effort from another seed, on 25 random pairs of this sort, ended over 0.1 eV lower for 8 of 129 structures and as much higher for 1 (by at most 1.2 eV, or 11% of that one's binding against free atoms). It found 6 forms that the first hadn't, and missed 3. With a denser mesh (and a metal one layer thicker) or a wider sheet, the binding per atom of 12 clusters of four against free atoms moved by at most 0.09 eV (2%). Heaped less flat moved by at most 0.11 eV (10% of its mean size), but for one case whose new search missed the lowest heap, by 2.0 eV.", "doubts": ["Some of these results are doubtful; see the notes after them."], "energies_eV": {"heaped less flat, for the whole cluster (positive if flat is lower)": {"r²SCAN+rVV10": -2.77, "PBEsol": -2.88, "rev-vdW-DF2": -2.57, "HSE06+D3(BJ)": -2.6}, "binding per atom, against lone adatoms": {"r²SCAN+rVV10": 2.4, "PBEsol": 2.76, "HSE06+D3(BJ)": 2.24}, "binding of the last atom, against a lone adatom": {"r²SCAN+rVV10": 3.52, "PBEsol": 3.77}, "energy per atom over the bulk metal": {"r²SCAN+rVV10": 2.31, "PBEsol": 2.26, "rev-vdW-DF2": 2.21}, "binding per atom, against free atoms": {"r²SCAN+rVV10": 4.45, "PBEsol": 5.44, "rev-vdW-DF2": 5.13, "HSE06+D3(BJ)": 4.52}, "binding against two clusters, of 4 and 2 atoms": {"r²SCAN+rVV10": 4.48, "PBEsol": 4.37, "rev-vdW-DF2": 4.46, "HSE06+D3(BJ)": 3.93}, "binding against two clusters, of 3 and 3 atoms": {"r²SCAN+rVV10": 4.2, "PBEsol": 3.92, "rev-vdW-DF2": 4.16}}, "agreement_on_the_sign": {"heaped less flat, for the whole cluster (positive if flat is lower)": "all 4 methods agree", "binding per atom, against lone adatoms": "all 4 methods agree"}, "structures_in_r²SCAN+rVV10": {"surface_cell_ang": [[12.68, 0.0], [6.34, 10.98]], "flat": {"shape": "planar", "raised_atoms": 0, "distances_between_neighbours_ang": [2.23, 2.29, 2.35, 2.48, 2.53, 2.59, 2.78, 2.86, 2.89], "each_atom's_nearest_in_the_slab_ang": ["S 2.43", "S 2.54", "S 2.49, S 2.62", "S 2.63", "S 2.44", "S 2.52"], "heights_over_the_clean_slab's_highest_atom_but_H_ang": [2.15, 1.91, 2.49, 2.39, 2.47], "largest_move_of_a_slab_atom_but_H_ang": 0.14, "bader_charge_e": 1.92, "atoms'_Hirshfeld_moments_muB": [0.0, 0.4, 0.3, -0.6, 0.0, 0.0], "moment_of_the_cell_muB": 0.0, "highest_filled_and_lowest_empty_level_on_the_mesh_from_the_vacuum_eV": [-3.97, -3.63], "binding_within_the_cluster_lifted_off_and_frozen_eV": 18.67, "binding_of_that_frozen_cluster_to_the_slab_eV": 5.29, "distance_to_its_periodic_image_ang": 6.7, "atoms_from_its_middle_ang": ["Nb 1.36 0.41 -0.16", "Nb -0.94 2.10 0.11", "Nb -1.31 -0.35 -0.39", "Nb 0.89 -2.12 0.19", "Nb -1.25 -2.77 0.09", "Nb 1.26 2.73 0.16"], "nearest_slab_atoms_ang": ["S 0.21 0.18 -2.29", "S -1.47 -2.68 -2.34", "S 1.63 2.87 -2.32", "S -1.45 2.83 -2.27", "S -3.10 0.14 -2.24", "S 1.62 -2.65 -2.28", "S 3.22 0.12 -2.29"]}, "heaped": {"shape": "three-dimensional", "raised_atoms": 3, "distances_between_neighbours_ang": [2.56, 2.56, 2.56, 2.62, 2.62, 2.63, 2.63, 2.63, 2.63, 2.96, 2.96, 2.96], "each_atom's_nearest_in_the_slab_ang": ["S 3.71", "S 2.43, S 2.43, S 2.58", "S 2.43, S 2.43, S 2.58", "S 3.71", "S 3.72", "S 2.43, S 2.43, S 2.58"], "heights_over_the_clean_slab's_highest_atom_but_H_ang": [1.68, 1.68, 3.76, 3.76, 1.68], "largest_move_of_a_slab_atom_but_H_ang": 0.09, "bader_charge_e": 2.12, "atoms'_Hirshfeld_moments_muB": [0.2, 0.4, 0.4, 0.2, 0.2, 0.4], "moment_of_the_cell_muB": 2.0, "highest_filled_and_lowest_empty_level_on_the_mesh_from_the_vacuum_eV": [-3.71, -3.13], "binding_within_the_cluster_lifted_off_and_frozen_eV": 20.09, "binding_of_that_frozen_cluster_to_the_slab_eV": 6.63, "distance_to_its_periodic_image_ang": 9.7, "atoms_from_its_middle_ang": ["Nb 0.00 1.48 1.04", "Nb -1.48 0.86 -1.04", "Nb 0.00 -1.71 -1.04", "Nb 1.28 -0.74 1.04", "Nb -1.28 -0.74 1.04", "Nb 1.48 0.86 -1.04"], "nearest_slab_atoms_ang": ["S 1.64 -0.95 -2.65", "S 0.00 1.90 -2.65", "S -1.64 -0.95 -2.65", "S 3.19 1.84 -2.70", "S 0.00 -3.69 -2.70", "S -3.19 1.84 -2.70", "W 1.59 0.92 -4.29", "W -1.59 0.92 -4.29", "W 0.00 -1.83 -4.29"]}}, "states_in_HSE06+D3(BJ)": {"flat": {"moment_of_the_cell_muB": 0.0, "highest_filled_and_lowest_empty_level_on_the_mesh_from_the_vacuum_eV": [-3.96, -3.4]}, "heaped": {"moment_of_the_cell_muB": 2.0, "highest_filled_and_lowest_empty_level_on_the_mesh_from_the_vacuum_eV": [-3.8, -2.91]}, "clean slab": {"band_edges_from_the_vacuum_on_a_3x3_mesh_through_Gamma_eV": [-6.12, -3.79]}, "D3's_part_of_heaped_less_flat_which_can_jump_with_coordination_eV": 0.44}, "lone_adatom": {"binding_against_the_free_atom_eV": {"r²SCAN+rVV10": 2.05, "PBEsol": 2.68, "HSE06+D3(BJ)": 2.28}, "in_r²SCAN+rVV10": {"each_atom's_nearest_in_the_slab_ang": ["S 2.40, S 2.40, S 2.40"], "heights_over_the_clean_slab's_highest_atom_but_H_ang": [1.49], "largest_move_of_a_slab_atom_but_H_ang": 0.13, "bader_charge_e": 0.98, "atoms'_Hirshfeld_moments_muB": [2.9], "moment_of_the_cell_muB": 5.0, "highest_filled_and_lowest_empty_level_on_the_mesh_from_the_vacuum_eV": [-4.0, -3.28]}}, "free_atom's_unpaired_electrons": {"r²SCAN+rVV10": 5.0, "PBEsol": 5.0, "rev-vdW-DF2": 5.0, "HSE06+D3(BJ)": 5.0, "r²SCAN+rVV10 in VASP": 5.0}, "bulk_metal_cohesive_energy_eV": {"r²SCAN+rVV10": 6.76, "PBEsol": 7.7, "rev-vdW-DF2": 7.34}, "clean_slab_in_r²SCAN+rVV10": {"band_edges_from_the_vacuum_on_a_3x3_mesh_through_Gamma_eV": [-5.95, -3.98]}, "other_runs": "Those of the lone adatom, the clean slab and the other references are in this pair's record of two atoms, and each smaller cluster's in its own.", "notes_on_the_results": {"doubts": ["The lone adatom is only metastable. A separate search found one that stretches or opens a bond of the surface, and is more strongly bound by 1.71 eV in PBEsol (39% of its binding) and 1.63 eV in r²SCAN+rVV10 (44% of its binding).", "The program questioned the state or energy of the free atom in PBEsol (fractionally_occupied_shell) and the free atom in rev-vdW-DF2 (fractionally_occupied_shell)."]}, "run_times": ["relaxations with a learned potential, and not DFT, 5 runs (54 atoms): 1 to 10 s each on one shared H100.", "search for a cluster's structures on the learned potential PET-MAD-S v1.6.0 (54 atoms): 252 s on 8 vCPUs (Intel Xeon).", "search for a cluster's structures on the learned potential PET-OMat-S v1.0.0 (54 atoms): 219 s on 8 vCPUs (Intel Xeon).", "r²SCAN+rVV10 points of a first look at a cluster, in our DFT code, 12 runs (54 atoms): 116 to 855 s each on 8 vCPUs (AMD EPYC, AMD EPYC 9755, Intel Xeon).", "r²SCAN+rVV10 points of a first look at a cluster (first steps chosen on PET-MAD-S v1.6.0, corrected to them), in our DFT code, 4 runs (54 atoms): 233 to 489 s each on 8 vCPUs (AMD EPYC, Intel Xeon).", "r²SCAN+rVV10 points of a first look at a cluster (first steps chosen on PET-OMat-S v1.0.0, corrected to them), in our DFT code, 7 runs (54 atoms): 244 to 1,004 s each on 8 vCPUs (AMD EPYC, AMD EPYC 9755, Intel Xeon).", "r²SCAN+rVV10 points that relax a cluster, in our DFT code, 3 runs (54 atoms): 362 to 1,531 s each on 8 vCPUs (Intel Xeon).", "r²SCAN+rVV10 points that relax a cluster (first steps chosen on PET-MAD-S v1.6.0, corrected to them), in our DFT code (54 atoms): 179 s on 8 vCPUs (AMD EPYC).", "r²SCAN+rVV10 points that relax a cluster (first steps chosen on PET-OMat-S v1.0.0, corrected to them), in our DFT code, 2 runs (54 atoms): 64 to 382 s each on 8 vCPUs (AMD EPYC).", "r²SCAN+rVV10 points that relax a cluster, with the search for lower states, in our DFT code, 2 runs (54 atoms): 592 to 830 s each on 16 vCPUs (AMD EPYC, Intel Xeon).", "PBEsol points that relax a cluster, with the search for lower states, in our DFT code, 2 runs (54 atoms): 160 to 255 s each on 16 vCPUs (AMD EPYC).", "rev-vdW-DF2 points that relax a cluster, with the search for lower states, in our DFT code, 2 runs (54 atoms): 341 to 1,850 s each on 16 vCPUs (Intel Xeon).", "HSE06+D3(BJ) single point of a cluster on its slab, with the search for lower states, in our DFT code, 2 runs (54 atoms): 628 to 740 s each on 32 vCPUs (AMD EPYC).", "r²SCAN+rVV10 single points of a cluster lifted off its slab, with the search for lower states, in our DFT code, 2 runs (6 atoms): 371 to 509 s each on 8 vCPUs (Intel Xeon)."]}